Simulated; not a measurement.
{"property": "segregation of a dopant, solute or vacancy to a planar fault", "host": "ZnO", "host_structure": "wurtzite", "fault": "I2 stacking fault on (0 0 0 1)", "guest": "Ca on a site of Zn, neutral", "series": ["Guests on sites of Zn at the I2 stacking fault on (0 0 0 1) in wurtzite ZnO"], "definition": "A segregation energy is that of the cell with the guest at a site, less that with it at the reference, 12.7 Å from the fault's middle. A negative one means that the fault binds the guest. The record is for this charge alone, which needn't be the stable one.", "method": "r²SCAN, with plane waves and PAW, in a fixed periodic cell of 240 sites, in which the faults lie 26 Å apart and the guest 11.2 Å from its images. The learned potential PET-MAD, which knows no charge, relaxed 24 starts, with the guest or its neighbours pushed off each site. r²SCAN relaxed every atom, from each ideal site, shaken and without symmetry. The plane waves faded out smoothly about a cutoff of 540 eV, with Gaussian smearing of 0.01 eV, and energies are taken to zero width. The k-mesh was 2×2×1, shifted off Γ. The DFT code's search for lower electronic states ran on each final structure, and included magnetic ones. HSE06 and PBEsol repeated the main sites as single points on r²SCAN's structures, at 510 and 510 eV. The structures were scaled by 0.999 for PBEsol, which brings the pure host to that functional's own volume. There is no spin–orbit coupling, and no vibration or temperature. Neighbours are listed out to 2.40 Å, or to 1.22 times the nearest one's distance if that is more.", "known_errors": "No segregation energy has been checked against a measurement. Wider or longer cells moved ten guests' energies by 0.003 eV (3%) on average, and at most by 0.019. A search with about three times the starts, and harder shakes, changed one of 32 cases drawn at random by over 0.01 eV: an interstitial H, by 0.08. None of those guests had a lone pair.", "segregation_energy_on_the_site_nearest_the_fault's_middle_eV": {"r2SCAN": 0.025, "HSE06": 0.013, "PBEsol": 0.028}, "agreement": "The methods agree on the sign. They span 0.015, or 68% of their mean size.", "lowest_site_near_the_fault": {"height_ang": -2.3, "segregation_energy_eV": {"r2SCAN": -0.011, "HSE06": -0.015, "PBEsol": -0.004}}, "sites": [{"height_ang": 0.32, "segregation_energy_eV": {"r2SCAN": 0.025, "HSE06": 0.013, "PBEsol": 0.028}, "r2SCAN": {"without_the_guest": {"stacking": "cubic", "neighbours_ang": "3 O at 1.972, 1 O at 1.982", "bader_charge_e": 1.28}, "neighbours_ang": "3 O at 2.186, 1 O at 2.204", "move_off_the_site_ang": 0.0, "bader_charge_e": 1.53, "gap_on_a_mesh_that_misses_the_band_edges_eV": 1.83}}, {"height_ang": -2.3, "segregation_energy_eV": {"r2SCAN": -0.011, "HSE06": -0.015, "PBEsol": -0.004}, "r2SCAN": {"without_the_guest": {"stacking": "cubic", "neighbours_ang": "3 O at 1.972, 1 O at 1.982", "bader_charge_e": 1.29}, "neighbours_ang": "3 O at 2.185, 1 O at 2.215", "move_off_the_site_ang": 0.07, "bader_charge_e": 1.54, "gap_on_a_mesh_that_misses_the_band_edges_eV": 1.82}}, {"height_ang": 2.93, "segregation_energy_eV": {"r2SCAN": 0.041}, "r2SCAN": {"without_the_guest": {"stacking": "hexagonal", "neighbours_ang": "3 O at 1.972, 1 O at 1.977", "bader_charge_e": 1.28}, "neighbours_ang": "3 O at 2.185, 1 O at 2.198", "move_off_the_site_ang": 0.0, "bader_charge_e": 1.53, "gap_on_a_mesh_that_misses_the_band_edges_eV": 1.84}}, {"height_ang": -4.91, "segregation_energy_eV": {"r2SCAN": 0.006}, "r2SCAN": {"without_the_guest": {"stacking": "hexagonal", "neighbours_ang": "3 O at 1.971, 1 O at 1.977", "bader_charge_e": 1.29}, "neighbours_ang": "3 O at 2.183, 1 O at 2.209", "move_off_the_site_ang": 0.07, "bader_charge_e": 1.54, "gap_on_a_mesh_that_misses_the_band_edges_eV": 1.82}}, {"height_ang": 10.75, "segregation_energy_eV": {"r2SCAN": 0.0}, "r2SCAN": {"without_the_guest": {"stacking": "hexagonal", "neighbours_ang": "3 O at 1.971, 1 O at 1.977", "bader_charge_e": 1.29}, "neighbours_ang": "3 O at 2.184, 1 O at 2.210", "move_off_the_site_ang": 0.06, "bader_charge_e": 1.54, "gap_on_a_mesh_that_misses_the_band_edges_eV": 1.85}}, {"height_ang": -12.73, "role": "the reference", "stands_at_eV": 0.0, "r2SCAN": {"without_the_guest": {"stacking": "hexagonal", "neighbours_ang": "3 O at 1.971, 1 O at 1.977", "bader_charge_e": 1.29}, "neighbours_ang": "3 O at 2.184, 1 O at 2.211", "move_off_the_site_ang": 0.06, "bader_charge_e": 1.54, "gap_on_a_mesh_that_misses_the_band_edges_eV": 1.84}}], "change_in_the_fault's_energy_for_each_percent_of_those_sites_mJ_per_m2": {"about": "It's an estimate for dilute guests spread at random, with no segregation. One part sums the energies on the 4 atomic planes of Zn nearest the fault, and is uncertain by about 0.4, from the reference alone. The other is from the fault's own stress, as each per cent changes the lattice by +0.123%, taken as alike along all axes.", "r2SCAN": 2.6, "its_parts": {"from_the_sites": 1.1, "from_the_lattice": 1.6}}, "relaxation_volume_at_the_reference_from_the_cell's_pressure_r2SCAN_ang3": 8.7, "clean_fault_r2SCAN": {"energy_mJ_per_m2": 68.4, "expansion_along_the_normal_ang": 0.025, "volume_for_each_site_ang3": 11.82}, "perfect_crystal_r2SCAN": {"space_group": "P6_3mc (186)", "unstrained_cell_to_which_the_indices_refer": {"a_ang": 3.236, "b_ang": 3.236, "c_ang": 5.212, "alpha": 90.0, "beta": 90.0, "gamma": 120.0}, "bulk_modulus_at_fixed_shape_and_sites_GPa": 150, "unstrained_gap_eV": 1.26}, "structures_r2SCAN": {"about": "The atoms are those nearest the guest, in Å from it, with z along the fault's normal.", "cell_ang": [[9.707, -5.604, 0.0], [0.0, 11.208, 0.0], [-1.618, -0.934, 26.083]], "at_a_height_of_0.32_ang": ["Ca 0.000 0.000 0.000", "O -1.792 -1.034 -0.705", "O 0.000 2.069 -0.705", "O 1.792 -1.034 -0.705", "O 0.000 0.000 2.204", "Zn -1.663 -0.960 -2.663", "Zn 0.001 1.921 -2.663", "Zn 1.664 -0.960 -2.663", "Zn 1.645 0.949 2.681", "Zn 0.000 -1.899 2.681", "Zn -1.644 0.949 2.681", "Zn 1.637 2.862 -0.003", "Zn 3.297 -0.014 -0.003", "Zn -1.660 -2.848 -0.003", "Zn 1.661 -2.848 -0.003", "Zn -3.297 -0.013 -0.003", "Zn -1.636 2.862 -0.003"], "at_the_reference": ["Ca 0.000 0.000 0.000", "O -1.806 -1.043 -0.647", "O 1.806 -1.043 -0.648", "O 0.000 2.085 -0.647", "O 0.000 0.000 2.211", "O 0.000 0.000 -3.104", "Zn -1.671 -0.964 -2.598", "Zn 1.671 -0.964 -2.598", "Zn 0.000 1.929 -2.598", "Zn 3.301 -0.017 0.055", "Zn -1.665 -2.850 0.055", "Zn 1.665 -2.850 0.055", "Zn 1.636 2.867 0.055", "Zn -3.301 -0.017 0.055", "Zn -1.636 2.867 0.055", "Zn -1.637 -0.945 2.716", "Zn 1.637 -0.945 2.716", "Zn 0.000 1.890 2.716"]}, "run_times": ["r²SCAN relaxation of the perfect crystal, in the DFT code (4 atoms): 13 s on 8 vCPUs (AMD EPYC).", "r²SCAN relaxation of a fault, with single points of it and of the perfect crystal, in the DFT code (20 atoms): 61 s on 16 vCPUs (AMD EPYC).", "a search of a guest's sites and forms on the learned potential PET-MAD (240 atoms): 150 s on 16 vCPUs (AMD EPYC).", "r²SCAN runs of the wide cell without a guest, in the DFT code, 2 runs (240 atoms): 41 to 207 s each on 16 vCPUs (AMD EPYC, Intel Xeon).", "r²SCAN relaxation and single point of a guest at one site, in the DFT code, 6 runs (240 atoms): 439 to 1,172 s each on 16 vCPUs (AMD EPYC, Intel Xeon).", "HSE06 single points on r²SCAN's structures, in the DFT code (240 atoms): 2,630 s on 32 vCPUs (AMD EPYC).", "PBEsol search for the perfect crystal's volume, in the DFT code (4 atoms): 4 s on 8 vCPUs (AMD EPYC).", "PBEsol single points on r²SCAN's structures, in the DFT code, 3 runs (240 atoms): 211 to 296 s each on 16 vCPUs (AMD EPYC, Intel Xeon)."]}